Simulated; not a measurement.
{"material": "Aea2 Si₂CN₄(100) on P3₁21 GeO₂(10-11)", "family": "junctions of semiconductors and insulators", "design": {"substrate": "GeO2 P3_121", "film": "Si2CN4", "fit": 1}, "method": "One abrupt interface between two stoichiometric slabs in vacuum, at 0 K, with the film strained to the substrate. Indices are on the axes of each space group's standard setting. Each crystal was relaxed beforehand in r²SCAN+rVV10 in VASP. The learned potential PET-MAD ranked its faces and endings, and with D3 chose the arrangement, and but for magnetic metals and some other magnets set the film's thinning and inner displacements and each slab's far face, which DFT holds as they are. r²SCAN+rVV10 in our DFT code (PAW, 480 eV, dipole correction) relaxed up to 6 Å on each side of the interface, and the same atoms of each slab alone, for up to three pairs of endings. The values are those of the pair with the highest work of separation less the cost of its two cuts, which is the potential's less what the bare slabs gain in DFT. Band edges are those of the unstrained bulk crystals in HSE06, plus any spin–orbit shift from r²SCAN in VASP, lined up by the atoms' potentials in each slab's middle, and followed to the interface along any field there.", "check_against_measurements": {"summary": "The valence offsets were compared with published measurements on 103 pairs, whatever face was measured, and the conduction offsets on 40, many of them derived from measured gaps. They were 0.91 and 0.93 eV off (root mean square). Half of the valence offsets were within 0.38 eV, but 19 missed by over 1 eV, and the worst by 3.9 eV. Sorted afterwards, those with a face that is said to be made neutral by a partly filled plane, or with a warning of a field, did no better than predicting no change, and those with a gap of over 6 eV were about 1.2 eV off. The work and the dipole are unchecked. About a fifth of the library was added after this comparison: most of its magnets, ordered alloys and semimetals, every crystal of over 24 atoms, and those with Pr, Nd or a noble gas.", "properties": {"valence offset": {"bar": "missed, with a mean error in a change of 0.92 eV, against a bar of 0.35 and 1.76 for predicting no change", "least_change_taken_as_resolved": "0.95 eV"}, "conduction offset": {"bar": "missed, with a mean error in a change of 0.70 eV, against a bar of 0.35 and 1.42 for predicting no change", "least_change_taken_as_resolved": "0.95 eV"}}}, "known_limit": "Our DFT code often warns that a k-mesh, which is shifted off Γ, lacks the crystal's symmetry. For 107 bulk crystals with that warning, the HSE06 gaps were within 0.1 eV of VASP's. Its effect on the slabs is untested.", "warnings": ["Nothing tests how far the two crystals would react in time, or whether this interface could be grown. Other faces, endings or oxygen contents can give very different values."], "caution": "Some of these results are doubtful; see the notes after them.", "substrate": {"formula": "GeO2", "space_group": "P3_121", "lattice_lengths_A": [4.927, 4.927, 5.651], "face": "(10-11)", "cells_in_the_ending": 1, "outer_planes_before_relaxing": "O, GeO at 0.9 Å, GeO₂ at 1.3 Å, GeO at 1.8 Å", "on_the_relaxed_bare_face": "each element's outermost atom lies at a depth of 0.0 Å for O and 1.1 Å for Ge", "hse06_gap_eV": 5.43, "r2scan_rvv10_gap_without_spin_orbit_coupling_eV": 4.14, "spin_orbit_coupling_included": true, "bare_ionisation_energy_eV": 9.53, "bare_electron_affinity_eV": 4.1}, "film": {"formula": "Si2CN4", "space_group": "Aea2", "lattice_lengths_A": [5.447, 13.937, 4.835], "face": "(100)", "cells_in_the_ending": 1, "outer_planes_before_relaxing": "SiN, CN₂ at 0.7 Å, SiN at 1.3 Å, SiN at 2.8 Å", "on_the_relaxed_bare_face": "each element's outermost atom lies at a depth of 0.0 Å for N, 0.5 Å for Si and 0.6 Å for C", "note": "The lattice lengths are the unstrained crystal's, and the bare levels the strained film's.", "hse06_gap_eV": 5.77, "r2scan_rvv10_gap_without_spin_orbit_coupling_eV": 4.9, "spin_orbit_coupling_included": false, "bare_ionisation_energy_eV": 7.79, "bare_electron_affinity_eV": 2.02}, "fit": "1 cell of Si₂CN₄(100) on 1 of GeO₂(10-11), with [001] along [1-210], in 34.9 Å² and 103 atoms; the film is strained by +1.9% and +1.6% in the plane and −1.3% along its normal", "values": {"valence_offset_eV": 2.03, "conduction_offset_eV": 2.36, "work_of_separation_J_per_m2": 2.33, "shortest_distance_across_A": 1.6, "interface_dipole_eV": 0.29, "alignment": "staggered (type II), with the lower conduction edge in GeO₂ and the higher valence edge in Si₂CN₄"}, "standard_errors": {}, "definitions": {"valence_offset_eV": "The film's valence edge less the substrate's.", "conduction_offset_eV": "The film's conduction edge less the substrate's.", "work_of_separation_J_per_m2": "The energy to part the interface into two relaxed slabs, with the film still strained.", "shortest_distance_across_A": "The shortest distance between an atom of the substrate and one of the film.", "interface_dipole_eV": "How far joining raises the film's levels against the substrate's, from where a common vacuum level puts them."}, "search": ["the learned potential PET-MAD, with D3's dispersion, relaxed 32 placings, and has a work of separation of 2.31 J/m² for this one", "GeO₂ ends, before relaxing and in one cell of its face, in O, GeO at 0.9 Å, GeO₂ at 1.3 Å, GeO at 1.8 Å", "Si₂CN₄ ends, before relaxing and in one cell of its face, in SiN, CN₂ at 0.7 Å, SiN at 1.3 Å, SiN at 2.8 Å"], "other_endings": [], "bonding": "shortest distance across 1.60 Å (Si–O, the film's atom first); contacts within 1.17 times their covalent radii and 0.7 Å of both atoms' shortest: Si–O 2.9 per nm² at 1.60 Å, N–Ge 2.9 per nm² at 1.83 Å", "structure": {"cell_A": [[4.927, 0.0, 0.0], [-2.464, 7.081, 0.0], [0.0, 0.0, 51.2]], "symbols": "O O Ge O Ge O Ge O O O O Ge O Ge O Ge O O O O Ge O Ge O Ge O O O O Ge O Ge O Ge O O O O Ge O Ge O Ge O O O O Ge O Ge O Ge O O N Si N C N Si N N Si N C N Si N N Si N C N Si N N Si N C N Si N N Si N C N Si N N Si N C N Si N N Si N C N Si N", "substrate_atoms": 54, "positions_from_the_learned_potential_A": [[1.52, 1.93, 6.61], [-0.45, 4.03, 7.32], [1.49, 7.06, 8.71], [2.32, 5.78, 7.9], [0.6, 2.66, 7.76], [-0.18, 6.81, 8.45], [-1.0, 5.26, 8.35], [-0.54, 1.62, 8.76], [1.4, 3.35, 9.24], [-1.03, 4.8, 10.06], [1.8, 6.72, 10.66], [1.16, 2.75, 10.84], [2.0, 1.22, 11.14], [2.81, 5.28, 11.3], [-0.42, 2.46, 11.52], [3.62, 1.0, 11.72], [1.73, 4.05, 11.87], [-1.17, 5.78, 12.66], [3.76, 0.46, 13.37], [1.73, 2.19, 14.15], [-1.36, 5.3, 14.33], [-0.56, 3.77, 14.62], [2.73, 0.87, 14.71], [1.91, 5.05, 14.81], [1.1, 3.52, 15.1], [-0.74, 6.62, 15.27], [3.76, 1.27, 16.06], [1.3, 3.04, 16.77], [-0.74, 4.77, 17.56], [3.56, 0.79, 17.73], [1.91, 6.34, 18.02], [0.26, 3.44, 18.12], [1.91, 0.54, 18.21], [-1.36, 6.09, 18.5], [4.19, 2.12, 18.68], [1.3, 3.85, 19.47], [-1.17, 5.61, 20.18], [4.19, 0.24, 20.92], [1.11, 3.35, 21.13], [1.92, 1.83, 21.41], [2.71, 6.01, 21.51], [-0.54, 3.09, 21.62], [3.57, 1.56, 21.87], [1.73, 4.68, 22.08], [-1.26, 6.47, 22.9], [3.73, 1.02, 23.54], [1.68, 2.79, 24.29], [-1.33, 5.93, 24.55], [-0.45, 4.45, 24.72], [2.71, 1.5, 24.86], [2.04, 5.57, 25.25], [1.12, 4.07, 25.35], [1.8, 0.16, 25.51], [3.71, 2.16, 26.1], [-1.31, 3.82, 44.59], [2.15, 4.23, 44.05], [1.52, 5.77, 44.05], [1.71, 6.98, 44.0], [4.26, 1.09, 43.94], [-0.56, 2.77, 43.54], [1.14, 3.09, 43.27], [3.61, 2.93, 41.94], [1.92, 2.54, 41.79], [1.7, 0.87, 41.53], [-0.73, 6.76, 41.31], [-0.75, 5.57, 41.1], [-0.54, 3.91, 40.74], [1.14, 3.5, 40.57], [3.61, 3.52, 39.24], [1.92, 3.89, 39.07], [1.69, 5.54, 38.71], [1.71, 6.74, 38.56], [4.15, 0.87, 38.42], [-0.54, 2.51, 38.06], [1.15, 2.89, 37.89], [3.61, 2.89, 36.55], [1.92, 2.51, 36.38], [1.69, 0.86, 36.02], [-0.75, 6.74, 35.88], [-0.78, 5.54, 35.74], [-0.54, 3.89, 35.37], [1.15, 3.52, 35.2], [3.61, 3.52, 33.86], [1.92, 3.89, 33.69], [1.69, 5.54, 33.33], [1.71, 6.74, 33.19], [4.15, 0.87, 33.05], [-0.54, 2.51, 32.68], [1.15, 2.89, 32.51], [3.6, 2.88, 31.18], [1.93, 2.49, 31.01], [1.76, 0.82, 30.73], [-0.68, 6.71, 30.56], [-0.7, 5.51, 30.43], [-0.54, 3.88, 30.0], [1.13, 3.45, 29.8], [3.58, 3.52, 28.5], [1.94, 4.03, 28.37], [1.86, 5.73, 28.32], [2.12, 6.9, 28.22], [-0.07, 0.99, 28.19], [-0.42, 2.49, 27.45], [1.03, 3.39, 27.05]], "relaxed_positions_A": [[1.52, 1.93, 6.61], [-0.45, 4.03, 7.32], [1.49, 7.06, 8.71], [2.32, 5.78, 7.9], [0.6, 2.66, 7.76], [-0.18, 6.81, 8.45], [-1.0, 5.26, 8.35], [-0.54, 1.62, 8.76], [1.4, 3.35, 9.24], [-1.03, 4.8, 10.06], [1.8, 6.72, 10.66], [1.16, 2.75, 10.84], [2.0, 1.22, 11.14], [2.81, 5.28, 11.3], [-0.42, 2.46, 11.52], [3.62, 1.0, 11.72], [1.73, 4.05, 11.87], [-1.17, 5.78, 12.66], [3.76, 0.46, 13.37], [1.73, 2.19, 14.15], [-1.36, 5.3, 14.33], [-0.56, 3.77, 14.62], [2.73, 0.87, 14.71], [1.91, 5.05, 14.81], [1.1, 3.52, 15.1], [-0.74, 6.62, 15.27], [3.76, 1.27, 16.06], [1.3, 3.04, 16.77], [-0.74, 4.77, 17.56], [3.56, 0.79, 17.73], [1.91, 6.34, 18.02], [0.26, 3.44, 18.12], [1.91, 0.54, 18.21], [-1.36, 6.09, 18.5], [4.19, 2.12, 18.68], [1.3, 3.85, 19.47], [-1.17, 5.61, 20.18], [4.18, 0.24, 20.91], [1.1, 3.35, 21.13], [1.91, 1.83, 21.39], [2.71, 6.01, 21.51], [-0.55, 3.09, 21.62], [3.57, 1.56, 21.86], [1.72, 4.68, 22.08], [-1.25, 6.47, 22.88], [3.73, 1.02, 23.52], [1.7, 2.8, 24.26], [-1.33, 5.93, 24.54], [-0.45, 4.45, 24.7], [2.72, 1.51, 24.85], [2.03, 5.57, 25.22], [1.13, 4.07, 25.33], [1.8, 0.17, 25.5], [3.74, 2.17, 26.07], [-1.31, 3.82, 44.58], [2.15, 4.23, 44.04], [1.53, 5.77, 44.04], [1.71, 6.99, 43.99], [4.26, 1.09, 43.93], [-0.56, 2.77, 43.53], [1.14, 3.09, 43.26], [3.61, 2.93, 41.93], [1.92, 2.54, 41.78], [1.7, 0.87, 41.52], [-0.73, 6.77, 41.3], [-0.75, 5.58, 41.09], [-0.54, 3.91, 40.73], [1.14, 3.51, 40.56], [3.61, 3.52, 39.23], [1.92, 3.9, 39.06], [1.69, 5.54, 38.7], [1.71, 6.75, 38.56], [4.15, 0.87, 38.42], [-0.54, 2.52, 38.05], [1.15, 2.89, 37.88], [3.61, 2.89, 36.54], [1.92, 2.51, 36.38], [1.69, 0.87, 36.01], [-0.75, 6.74, 35.87], [-0.78, 5.54, 35.73], [-0.54, 3.9, 35.36], [1.15, 3.52, 35.19], [3.61, 3.52, 33.85], [1.92, 3.9, 33.69], [1.69, 5.54, 33.32], [1.71, 6.75, 33.18], [4.15, 0.87, 33.04], [-0.54, 2.52, 32.67], [1.15, 2.89, 32.5], [3.61, 2.88, 31.17], [1.93, 2.49, 31.0], [1.75, 0.82, 30.72], [-0.68, 6.71, 30.56], [-0.7, 5.51, 30.41], [-0.54, 3.87, 29.99], [1.13, 3.44, 29.78], [3.59, 3.52, 28.48], [1.94, 4.02, 28.36], [1.85, 5.72, 28.3], [2.11, 6.89, 28.22], [-0.09, 0.99, 28.2], [-0.41, 2.48, 27.44], [1.04, 3.37, 27.03]], "largest_force_eV_per_A": 0.064}, "notes_on_the_results": {"warnings": ["Alone, the slab of GeO₂ has states deep in its gap, as a face that isn't fully reconstructed does. Its bare levels, the dipole and the work may therefore be far from a real surface's, and so may the line-up where the crystals hardly bond.", "Alone, the slab of GeO₂ has rearranged, moving an atom of O by 2.0 Å. Its bare levels are that slab's, and the work is measured against it."]}, "run_times": ["structure search with the learned potential PET-MAD and D3 (103 atoms): 200 s on 16 vCPUs (Intel Xeon).", "r²SCAN+rVV10 potentials and edges of a bulk crystal in our DFT code, 2 runs (9 to 14 atoms): 4 to 5 s each on 16 vCPUs (AMD EPYC).", "HSE06 band edges of a bulk crystal in our DFT code, 2 runs (9 to 14 atoms): 9 to 16 s each on 16 vCPUs (AMD EPYC).", "r²SCAN+rVV10 relaxation of a slab in our DFT code, 3 runs (49 to 103 atoms): 38 to 265 s each on 16 vCPUs (Intel Xeon).", "r²SCAN+rVV10 single point of a slab in our DFT code, 3 runs (49 to 103 atoms): 54 to 133 s each on 16 vCPUs (Intel Xeon)."]}